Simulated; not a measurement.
{"formula": "Ir5B4", "space_group": "P6_3/mmc", "property": "Bader charges", "method": {"name": "r²SCAN, with Bader's analysis of the density", "program": "our DFT code", "known_error": "In our tests on over 100 crystals, our DFT code's and VASP's mean charges of an element differed by 0.01 e in the median, and by about 0.3 e at most, in perchlorates, where our DFT code's match a calculation with all the electrons."}, "notes": ["Sites are numbered by element in the order of the structure's list, and are given only where an element's atoms differ by 0.05 e or more.", "A Bader charge is not an oxidation state: in a salt it's usually smaller, and in an alloy it also counts how the atoms share the space.", "Our own script averages the atoms' charges, and gives any maximum of the density on a bond between two like atoms of a non-metal or metalloid to those atoms.", "Electrons between the atoms, as in an electride, count as an atom's unless the density has a maximum there.", "The values leave out spin–orbit coupling."], "values": {"mean_charges_e": {"Ir": -0.23, "B": 0.29}, "charges_of_unlike_sites_e": {"Ir1": -0.1, "Ir2": -0.16, "Ir3": -0.37, "B1": 0.38, "B2": 0.2}, "mean_basin_volumes_Å3": {"Ir": 15.3, "B": 5.9}}, "structure": {"cell": {"a": 3.499, "c": 18.861}, "sites": [["Ir", "2c", "1/3", "2/3", 0.25], ["Ir", "4e", 0, 0, 0.1492], ["Ir", "4f", "1/3", "2/3", 0.0478], ["B", "4f", "1/3", "2/3", 0.5787], ["B", "4f", "1/3", "2/3", 0.6945]], "relaxed_in": "r²SCAN", "starting_structure": "a guess, made by putting other elements into another crystal's structure, and relaxing or resizing it with learned potentials"}, "ground_state": {"method": "r²SCAN", "program": "our DFT code", "energy_above_hull_meV_per_atom": 46, "magnetic_order": "none"}, "run_times": {"this_property": ["Our DFT code, r²SCAN single point with Bader charges (18 atoms, 588 k-points): 65 s on 4 vCPUs (AMD EPYC)."]}}